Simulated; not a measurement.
{"formula": "Sc2Si9B36C", "space_group": "Cm", "property": "band gap", "method": {"name": "HSE06, without phonons or spin–orbit coupling, but for the values that name the coupling", "program": "dft", "known_error": "In our tests on 150 semiconductors to which it gave 1 to 4 eV, HSE06 missed the measured gap by 0.3 eV on average, and was up to about 1 eV too narrow in ionic ones."}, "notes": ["Coordinates of k are in the reciprocal axes of the conventional cell."], "values": {"band_gap_eV": 1.4, "gap_type": "indirect", "valence_top_at": "zone-boundary point k = (0, 0, 0.5)", "conduction_bottom_at": "Γ", "least_direct_gap_eV": 1.64, "least_direct_gap_at": "zone-boundary point k = (0, 0, 0.5)", "band_gap_with_spin_orbit_eV": 1.4}, "structure": {"cell": {"a": 12.399, "b": 10.061, "c": 7.943, "beta": 105.45}, "sites": [["Sc", "4b", 0.0019, 0.2509, -0.0027], ["Si", "2a", 0.0119, 0, 0.8411], ["Si", "2a", 0.1763, 0, 0.0739], ["Si", "2a", 0.3184, 0, 0.9287], ["Si", "2a", 0.4858, 0, 0.1551], ["Si", "2a", 0.7946, 0, 0.4569], ["Si", "4b", 0.2093, 0.1948, 0.2438], ["Si", "4b", 0.2911, 0.1936, 0.7571], ["B", "2a", 0.6235, 0, 0.0542], ["B", "2a", 0.7326, 0, 0.7739], ["B", "2a", 0.755, 0, 0.2043], ["B", "2a", 0.8715, 0, 0.9352], ["B", "4b", 0.0143, 0.157, 0.6777], ["B", "4b", 0.0385, 0.0865, 0.4805], ["B", "4b", 0.0528, 0.3248, 0.7011], ["B", "4b", 0.0925, 0.2211, 0.3774], ["B", "4b", 0.1029, 0.3708, 0.5168], ["B", "4b", 0.1326, 0.2069, 0.6082], ["B", "4b", 0.138, 0.4097, 0.8716], ["B", "4b", 0.2133, 0.3548, 0.0799], ["B", "4b", 0.2834, 0.3563, 0.9104], ["B", "4b", 0.3584, 0.4094, 0.1245], ["B", "4b", 0.3694, 0.1999, 0.3924], ["B", "4b", 0.4013, 0.3545, 0.4944], ["B", "4b", 0.4098, 0.214, 0.6261], ["B", "4b", 0.4469, 0.3213, 0.3013], ["B", "4b", 0.4616, 0.0837, 0.5226], ["B", "4b", 0.4893, 0.1516, 0.3264], ["C", "2a", 0.6826, 0, 0.5656]], "relaxed_in": "r²SCAN", "starting_structure": "a guess, made by putting other elements into another crystal's structure, and relaxing or resizing it with learned potentials"}, "ground_state": {"method": "r²SCAN", "program": "dft", "energy_above_hull_meV_per_atom": 0, "band_gap_eV": 0.82, "magnetic_order": "none"}, "notes_on_the_results": {"notes": ["Spin–orbit coupling doesn't change the gap in r²SCAN on this structure, and so is taken not to change HSE06's."]}, "run_times": {"this_property": ["HSE06 single point with band energies (48 atoms, 45 k-points, bands at 6 k-points): 76 s on 32 vCPUs (AMD EPYC).", "r²SCAN+SOC single point with band energies (48 atoms, 45 k-points, with a search for the band edges over many further k-points): 2.0 min on 16 vCPUs (AMD EPYC).", "Together these used 73 vCPU-minutes.", "Of these, the runs added for a study of the band edges with spin–orbit coupling (methods run: r²SCAN+SOC) used 33 vCPU-minutes.", "A calculation may also rest on runs that weren't added for it."]}}